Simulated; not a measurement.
{"property": "how strain changes a point defect's energies", "host": "hexagonal La2O3", "formula": "La2O3", "defect": "Hf on a site of La paired with Y on a site of La", "symbol": "Hf_La–Y_La", "method": "Plane-wave PAW DFT, in a supercell of 120 sites with one k-point away from Γ, Gaussian smearing of 0.01 eV and no symmetry, at 0 K and without vibrations, dispersion or spin–orbit coupling. Each charge starts from its own lowest site, structure and spin, which a search of many sites, rebonded shapes and random moves had found in r²SCAN and HSE06, without strain and with an older build. HSE06 relaxed the atoms to 0.005 eV/Å without strain, and to 0.01 at each strain of the series. DD-r²SCAN and r²SCAN each moved the atoms again, without strain. Each method has its own lattice and elastic constants, and its cutoff's middle is 510 eV in HSE06, 570 eV in DD-r²SCAN and 570 eV in r²SCAN. DD-r²SCAN is a dielectric-dependent global hybrid on r²SCAN, whose 22.5% of exact exchange is the inverse of r²SCAN's optical permittivity. Each relaxed cell was searched for lower electronic states, with an open shell's net spin held. A strained one starts from the unstrained structure and magnetic order, so another form may come lower under strain. Dipoles come from the stress less the perfect supercell's, averaged over the defect's own symmetry. Charged formation energies have Kumagai and Oba's correction, with r²SCAN's static permittivity and its slope in the strain. Their dipoles take the band edge's own slope, in place of the program's estimated offset.", "known_error": "Against measurements, and as a share of their mean size, HSE06 missed the volumes of 12 dopants in Si, Ge, GaAs and diamond by 20% on average, the pressure shifts of 16 levels in Si, Ge, GaAs and InP by 19%, and the traceless dipoles of 6 defects in Si and diamond by 26%, with every clear sign right. Most of those levels' shifts are largely the band's own. No other host was checked, and so no oxide or nitride.", "definitions": "Strain and stress are positive in tension. The conventional cell's a lies along x and its b in the plane of x and y, and tensors are listed as xx, yy, zz, yz, xz and xy. The elastic dipole is minus the formation energy's slope in the strain, with the atoms' chemical potentials fixed. The relaxation volume is that energy's slope in the pressure, where 1 Å³ is 6.24 meV/GPa. It's the crystal's change of volume at a fixed number of sites. An atom's listed neighbours are only its nearest, and may leave out bonds that are over about a tenth longer. A charged defect's values depend on where its electrons go, and have the Fermi level tied to the valence band's top unless they name the conduction band. Where a strain splits either edge, dipoles and slopes take its mean, while the series takes the highest valence state and the lowest conduction one. In this host two valleys of the valence band's top are nearly level, so its slope is a blend of theirs. Under biaxial strain the crystal is a film on the named plane with a free face, and under uniaxial stress a bar along the named direction with free sides, both by linear elasticity. Slopes are for the printed orientation under each equivalent plane or direction. The series takes at each sign the one that lowers the energy most, as if the defect could turn. Each charge is oriented and turned by itself, so the difference of two charges' printed slopes needn't be a level's. The values hold only for the printed form and its copies under the host's symmetry. Any form on an unlike site or along an unlike bond wasn't strained, though it can lie close in energy and have slopes of the other sign.", "notes": ["All the methods share a supercell and k-point that needn't have the host's symmetry. Where an unpaired electron has nearly equal orbitals to choose from, that can pick one or turn the dipole."], "host_crystal": {"space_group": "P-3m1", "a_b_c_Å": {"HSE06": [3.919, 3.919, 6.139], "DD-r²SCAN": [3.923, 3.923, 6.111], "r²SCAN": [3.935, 3.935, 6.127]}, "volume_per_atom_Å3": {"HSE06": 16.33, "DD-r²SCAN": 16.29, "r²SCAN": 16.43}, "bulk_modulus_GPa": {"HSE06": 117, "DD-r²SCAN": 121, "r²SCAN": 116}, "elastic_constants_in_HSE06_GPa": {"C11": 215, "C12": 127, "C13": 83, "C14": 35, "C24": -35, "C33": 138, "C44": 63, "C56": 35, "C66": 44}, "band_gap_eV": {"HSE06": 5.28, "DD-r²SCAN": 6.05, "r²SCAN": 4.23}, "gap_under_pressure_meV_per_GPa": {"HSE06": 5.2, "DD-r²SCAN": 3.0, "r²SCAN": 1.8}, "dipole_to_add_per_unit_charge_for_the_conduction_band_in_HSE06_eV": [3.6, 3.6, -1.3, 0.0, 0.0, 0.0]}, "states": [{"charge": 1, "net_spin_μB": 0, "structure_in_HSE06": {"point_group_within_0.1_Å": "1", "in_words": "One Y has 7 O at 2.23 to 2.60 Å, and lies on a site of La, which in the perfect crystal has 7 neighbours at a mean 2.53 Å. One Hf has 6 O at 2.10 to 2.17 Å, and lies 0.23 Å from a site of La, which in the perfect crystal has 7 neighbours at a mean 2.53 Å. The host's other largest moves are O by 1.08 Å, O by 0.52 Å, O by 0.50 Å and O by 0.44 Å.", "nearest_atoms_Å": ["Y -0.95 0.55 1.42", "Hf 0.95 -0.54 -1.44", "O -0.63 0.35 -2.50", "O 2.58 0.38 -2.46", "O 0.94 -2.44 -2.43", "O -0.62 -1.37 -0.22", "O 0.90 1.26 -0.26", "O 2.52 -1.44 -0.24", "O 0.90 -0.47 2.14", "O -0.88 2.73 1.96", "O -2.81 -0.62 1.94", "O -1.03 0.57 3.80", "O -2.62 1.51 -0.20", "O 0.98 -0.57 -5.19"]}, "Bader_charges_and_volumes_in_HSE06": "Y +2.24 e and 12.9 Å³; Hf +2.72 e and 10.4 Å³; the perfect host's La +2.13 e and 18.6 Å³; the perfect host's O -1.42 e and 14.8 Å³", "elastic_dipole_eV": {"HSE06": [-12.1, -11.8, -2.9, -1.0, 0.4, 0.5], "DD-r²SCAN": [-14.8, -14.1, -4.1, -0.9, 0.5, 0.6], "r²SCAN": [-14.4, -13.6, -3.2, -0.8, 0.5, 0.6]}, "relaxation_volume_Å3": {"HSE06": -8.7, "DD-r²SCAN": -10.5, "r²SCAN": -9.9}, "relaxation_volume_with_the_Fermi_level_at_the_conduction_band_Å3": {"HSE06": -7.9, "DD-r²SCAN": -10.0, "r²SCAN": -9.6}, "slopes_of_the_formation_energy": {"meV_per_%_of_biaxial_strain": {"(0 0 1)": {"HSE06": 203, "DD-r²SCAN": 238, "r²SCAN": 240}}, "meV_per_%_of_strain_under_uniaxial_stress": {"[1 0 0]": {"HSE06": 28, "DD-r²SCAN": 44, "r²SCAN": 45}, "[1 1 0]": {"HSE06": 35, "DD-r²SCAN": 42, "r²SCAN": 41}, "[0 1 0]": {"HSE06": 41, "DD-r²SCAN": 51, "r²SCAN": 51}}}}, {"charge": 0, "net_spin_μB": 1, "structure_in_HSE06": {"point_group_within_0.04_Å": "1", "in_words": "One Hf has 6 O at 2.09 to 2.17 Å, and lies 0.20 Å from a site of La, which in the perfect crystal has 7 neighbours at a mean 2.53 Å. One Y has 4 O at 2.21 to 2.28 Å and 1 O at 2.43 Å, and lies 0.15 Å from a site of La, which in the perfect crystal has 7 neighbours at a mean 2.53 Å. The host's other largest moves are O by 1.04 Å, O by 0.51 Å, O by 0.51 Å and O by 0.48 Å.", "nearest_atoms_Å": ["Hf -1.05 -0.59 1.64", "Y 1.05 0.59 -1.62", "O 0.52 0.30 0.57", "O -2.66 0.34 0.62", "O -1.05 -2.46 0.63", "O -1.03 1.22 2.79", "O 0.51 -1.47 2.83", "O -2.63 -1.48 2.83", "O 2.78 -0.66 -1.02", "O -0.86 -0.48 -2.02", "O 0.81 2.72 -1.05", "O 2.78 1.56 -3.02"]}, "Bader_charges_and_volumes_in_HSE06": "Hf +2.72 e and 10.3 Å³; Y +2.18 e and 13.7 Å³", "elastic_dipole_eV": {"HSE06": [-9.3, -6.8, 0.8, -0.8, -0.3, -2.2], "DD-r²SCAN": [-12.1, -9.5, -0.8, -0.5, -0.1, -2.1], "r²SCAN": [-11.5, -9.1, -0.8, -0.6, -0.2, -1.7]}, "relaxation_volume_Å3": {"HSE06": -3.6, "DD-r²SCAN": -5.9, "r²SCAN": -5.9}, "slopes_of_the_formation_energy": {"meV_per_%_of_biaxial_strain": {"(0 0 1)": {"HSE06": 170, "DD-r²SCAN": 206, "r²SCAN": 195}}, "meV_per_%_of_strain_under_uniaxial_stress": {"[1 0 0]": {"HSE06": 43, "DD-r²SCAN": 57, "r²SCAN": 52}, "[1 1 0]": {"HSE06": 51, "DD-r²SCAN": 59, "r²SCAN": 53}, "[0 1 0]": {"HSE06": -7, "DD-r²SCAN": 3, "r²SCAN": 7}}}}, {"charge": -1, "net_spin_μB": 0, "structure_in_HSE06": {"point_group_within_0.1_Å": "1", "in_words": "One Hf has 6 O at 2.08 to 2.18 Å, and lies 0.21 Å from a site of La, which in the perfect crystal has 7 neighbours at a mean 2.53 Å. One Y has 5 O at 2.21 to 2.41 Å, and lies 0.21 Å from a site of La, which in the perfect crystal has 7 neighbours at a mean 2.53 Å. The host's other largest moves are O by 1.04 Å, O by 0.55 Å, O by 0.51 Å and O by 0.49 Å.", "nearest_atoms_Å": ["Hf -1.08 -0.60 1.62", "Y 1.08 0.60 -1.61", "O 0.47 0.26 0.55", "O -2.68 0.33 0.61", "O -1.07 -2.47 0.62", "O -1.06 1.19 2.79", "O 0.47 -1.49 2.82", "O -2.67 -1.51 2.81", "O 2.76 -0.74 -1.08", "O 0.73 2.74 -1.12", "O -0.86 -0.48 -2.04", "O 2.77 1.56 -3.04"]}, "Bader_charges_and_volumes_in_HSE06": "Hf +2.71 e and 10.3 Å³; Y +2.11 e and 13.9 Å³", "elastic_dipole_eV": {"HSE06": [-4.9, -1.6, 2.3, -0.5, 0.0, -2.7], "DD-r²SCAN": [-7.8, -4.2, 0.3, -0.2, 0.2, -2.7], "r²SCAN": [-7.1, -3.9, -0.6, -0.3, 0.0, -2.3]}, "relaxation_volume_Å3": {"HSE06": 0.2, "DD-r²SCAN": -2.6, "r²SCAN": -3.3}, "relaxation_volume_with_the_Fermi_level_at_the_conduction_band_Å3": {"HSE06": -0.6, "DD-r²SCAN": -3.1, "r²SCAN": -3.6}, "slopes_of_the_formation_energy": {"meV_per_%_of_biaxial_strain": {"(0 0 1)": {"HSE06": 93, "DD-r²SCAN": 125, "r²SCAN": 103}}, "meV_per_%_of_strain_under_uniaxial_stress": {"[1 0 0]": {"HSE06": 39, "DD-r²SCAN": 51, "r²SCAN": 43}, "[1 1 0]": {"HSE06": 43, "DD-r²SCAN": 49, "r²SCAN": 40}, "[0 1 0]": {"HSE06": -35, "DD-r²SCAN": -29, "r²SCAN": -24}}}}], "levels": [{"transition": "(+1/0)", "notes": ["These charges' lowest forms are different centres, on unlike sites, along unlike axes or with their parts exchanged. So this level and its shifts hold only if the defect can move from one to the other."], "above_the_valence_band_eV": {"HSE06": 4.85, "DD-r²SCAN": 5.39, "r²SCAN": 4.09}, "growth_of_its_distance_from_the_valence_band_meV_per_GPa": {"HSE06": 32, "DD-r²SCAN": 28, "r²SCAN": 25}, "growth_of_its_distance_from_the_conduction_band_meV_per_GPa": {"HSE06": -27, "DD-r²SCAN": -25, "r²SCAN": -23}}, {"transition": "(0/-1)", "above_the_valence_band_eV": {"HSE06": 4.89, "DD-r²SCAN": 5.46, "r²SCAN": 4.13}, "growth_of_its_distance_from_the_valence_band_meV_per_GPa": {"HSE06": 24, "DD-r²SCAN": 20, "r²SCAN": 16}, "growth_of_its_distance_from_the_conduction_band_meV_per_GPa": {"HSE06": -18, "DD-r²SCAN": -17, "r²SCAN": -14}}], "agreement_of_the_methods": "Each of the defect's volumes and slopes has 3 methods. Of the 20 that aren't close to zero, they differ on the sign of 1 (the volume of the charge -1), and their range is a median 23% of the largest size. They agree on the order of the charges' volumes.", "series_in_HSE06": {"hydrostatic_pressure": {"volume_change_%": [-1.5, 0.0, 1.5], "pressure_GPa": [1.81, 0.0, -1.7], "band_gap_eV": [5.284, 5.28, 5.272], "charge_+1": {"change_in_formation_energy_meV": [-104, 0, 83], "the_same_at_the_conduction_band_meV": [-100, 0, 75], "mean_distance_from_Y_to_its_4_nearest_O_Å": [2.268, 2.279, 2.29], "mean_distance_from_Hf_to_its_6_nearest_O_Å": [2.137, 2.14, 2.142]}, "charge_0": {"change_in_formation_energy_meV": [-53, 0, 22], "mean_distance_from_Hf_to_its_6_nearest_O_Å": [2.131, 2.133, 2.135], "mean_distance_from_Y_to_its_5_nearest_O_Å": [2.268, 2.272, 2.275]}, "charge_-1": {"change_in_formation_energy_meV": [-15, 0, -22], "mean_distance_from_Hf_to_its_6_nearest_O_Å": [2.128, 2.129, 2.131], "mean_distance_from_Y_to_its_5_nearest_O_Å": [2.27, 2.275, 2.28]}, "(+1/0)_between_different_centres_above_the_valence_band_eV": [4.903, 4.852, 4.792], "(0/-1)_above_the_valence_band_eV": [4.933, 4.894, 4.85]}, "biaxial_strain_on_(0 0 1)": {"strain_%": [-2.0, -1.0, 0.0, 1.0, 2.0], "stress_GPa": [-5.24, -2.52, 0.0, 2.3, 4.39], "volume_change_per_unit_strain": 0.79, "band_gap_eV": [5.377, 5.353, 5.28, 5.163, 5.05], "rise_of_the_valence_top_beyond_its_mean_slope_meV": [62, 15, 0, 29, 56], "charge_+1": {"change_in_formation_energy_meV": [-425, -209, 0, 210, 365], "the_same_at_the_conduction_band_meV": [-327, -136, 0, 93, 135], "mean_distance_from_Y_to_its_4_nearest_O_Å": [2.261, 2.269, 2.279, 2.292, 2.306], "mean_distance_from_Hf_to_its_6_nearest_O_Å": [2.135, 2.138, 2.14, 2.142, 2.143]}, "charge_0": {"change_in_formation_energy_meV": [-412, -189, 0, 149, 251], "mean_distance_from_Hf_to_its_6_nearest_O_Å": [2.128, 2.131, 2.133, 2.134, 2.136], "mean_distance_from_Y_to_its_5_nearest_O_Å": [2.26, 2.266, 2.272, 2.277, 2.282]}, "charge_-1": {"change_in_formation_energy_meV": [-320, -126, 0, 40, 31], "mean_distance_from_Hf_to_its_6_nearest_O_Å": [2.125, 2.127, 2.129, 2.131, 2.132], "mean_distance_from_Y_to_its_5_nearest_O_Å": [2.262, 2.269, 2.275, 2.282, 2.289]}, "(+1/0)_between_different_centres_above_the_valence_band_eV": [4.865, 4.872, 4.852, 4.792, 4.739], "(0/-1)_above_the_valence_band_eV": [4.986, 4.957, 4.894, 4.785, 4.673], "notes": ["At +1% and +2%, the two levels of the charge 0 are in reverse order, so these forms give it no stable range there, though another of its centres might."]}, "uniaxial_stress_along_[1 0 0]_unless_another_is_named": {"strain_%": [-1.0, 0.0, 1.0], "stress_GPa": [-0.83, 0.0, 0.81], "volume_change_per_unit_strain": 0.13, "band_gap_eV": [5.257, 5.28, 5.249], "rise_of_the_valence_top_beyond_its_mean_slope_meV": [35, 0, 14], "charge_+1": {"direction": ["[0 1 0]", null, "[1 0 0]"], "change_in_formation_energy_meV": [-16, 0, 30], "the_same_at_the_conduction_band_meV": [-39, 0, -1], "mean_distance_from_Y_to_its_4_nearest_O_Å": [2.277, 2.279, 2.28], "mean_distance_from_Hf_to_its_6_nearest_O_Å": [2.139, 2.14, 2.14]}, "charge_0": {"direction": ["[1 1 0]", null, "[0 1 0]"], "change_in_formation_energy_meV": [-64, 0, -20], "mean_distance_from_Hf_to_its_6_nearest_O_Å": [2.132, 2.133, 2.133], "mean_distance_from_Y_to_its_5_nearest_O_Å": [2.269, 2.272, 2.267]}, "charge_-1": {"direction": ["[1 1 0]", null, "[0 1 0]"], "change_in_formation_energy_meV": [-90, 0, -59], "mean_distance_from_Hf_to_its_6_nearest_O_Å": [2.128, 2.129, 2.129], "mean_distance_from_Y_to_its_5_nearest_O_Å": [2.273, 2.275, 2.273]}, "(+1/0)_between_different_centres_above_the_valence_band_eV": [4.804, 4.852, 4.802], "(0/-1)_above_the_valence_band_eV": [4.867, 4.894, 4.855]}}, "run_times": ["HSE06 relaxation and search for lower states of the perfect supercell, in the DFT code (120 atoms): 48 s on one H200.", "HSE06 relaxation and search for lower states, in the DFT code, 3 runs (120 atoms): 35 to 55 s each on one H100.", "HSE06 relaxations and searches for lower states under strain of the perfect supercell, in the DFT code, 5 runs (120 atoms): 47 to 87 s each on one H200.", "HSE06 relaxations and searches for lower states under strain, in the DFT code, 3 runs (120 atoms): 205 to 244 s each on one H100.", "DD-r²SCAN relaxation and search for lower states of the perfect supercell, in the DFT code (120 atoms): 39 s on one H200.", "DD-r²SCAN relaxation and search for lower states, in the DFT code, 3 runs (120 atoms): 44 to 67 s each on one H100.", "r²SCAN relaxation and search for lower states of the perfect supercell, in the DFT code (120 atoms): 177 s on 8 vCPUs (AMD EPYC).", "r²SCAN relaxation and search for lower states, in the DFT code, 3 runs (120 atoms): 390 to 730 s each on 8 vCPUs (AMD EPYC 9755)."]}